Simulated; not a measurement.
{"formula": "ScNi2Al3", "space_group": "P6/mmm", "property": "orbital make-up of the electronic states", "method": {"name": "r²SCAN, with Löwdin's projections of the states", "program": "our DFT code", "known_error": "In our tests on 61 crystals, our DFT code and VASP agreed within 0.05 eV on a centre and 1 point on a share nine times in ten, but another choice of orbitals often changes a share by 10 to 60% of itself, and typically moves a centre by 0.1 eV, or by 0.3 for an early metal's d and 0.7 for a metal's p."}, "notes": ["Our DFT code projects the states on free atoms' orbitals, made orthogonal by Löwdin's method, and our own script averages over energy, so counts and shares are approximate.", "A shell's centre is the mean energy of the middle 80% of its filled states, over all its element's atoms, and its marks are the means around their 10% and 90% points. Its count includes its share of the bonds, so a formally empty shell has one too.", "Energies are from the Fermi level, and states are counted down to −12 eV, or −17 for Sc 3d and Al 3p. A shell may have gaps between its marks, so its centre is a mean and needn't be a level. Weight in a distant band can pull a mark far out, and the centre too.", "Densities of states are of both spins, and are converged to about 5%, except beside narrow peaks and in dips. Those at the Fermi level are averaged over about 0.1 eV, so beside a steep edge they take in its tail.", "The rest of the states lies in shells that aren't named, such as most elements' outer s, or in no orbital, as between the atoms. Most metals' empty p shells aren't projected on, so their neighbours' counts and shares take in part of that weight.", "The d shell of Sc is wide enough to take in part of the neighbours' states, so its weight in the filled states and at the Fermi level can be too high."], "values": {"filled_shells": {"Sc 3d": {"electrons_per_atom": 1.8, "centre_eV": -2.03, "lower_mark_eV": -5.5, "upper_mark_eV": -0.3}, "Ni 3d": {"electrons_per_atom": 8.9, "centre_eV": -2.34, "lower_mark_eV": -3.6, "upper_mark_eV": -1.2}, "Al 3p": {"electrons_per_atom": 2.5, "centre_eV": -3.66, "lower_mark_eV": -7.4, "upper_mark_eV": -0.8}}, "states_at_the_fermi_level_per_eV_per_atom": 0.4, "mean_states_per_eV_per_atom_in_ranges_from_the_fermi_level": {"−1.5 to 0 eV": 0.6, "−0.3 to 0 eV": 0.33, "0 to 0.3 eV": 0.52, "0 to 1.5 eV": 0.45}, "shares_at_the_fermi_level_percent": {"Sc 3d": 31, "Al 3p": 26, "Ni 3d": 25, "the rest": 17}, "states_at_the_fermi_level_per_eV_per_atom_of_its_element": {"Sc 3d": 0.75, "Ni 3d": 0.31, "Al 3p": 0.21}}, "structure": {"cell": {"a": 8.73, "c": 4.028}, "sites": [["Sc", "1a", 0, 0, 0], ["Sc", "2d", "1/3", "2/3", 0.5], ["Ni", "6l", 0.1786, 0.3572, 0], ["Al", "3f", 0.5, 0, 0], ["Al", "6k", 0.3005, 0, 0.5]], "relaxed_in": "r²SCAN", "starting_structure": "a guess, made by putting other elements into another crystal's structure, and relaxing or resizing it with learned potentials"}, "ground_state": {"method": "r²SCAN", "program": "our DFT code", "energy_above_hull_meV_per_atom": 31, "magnetic_order": "none"}, "notes_on_the_results": {"notes": ["Within 1.5 eV of the Fermi level the density of states, per eV and atom and averaged over about 0.1 eV, is highest (0.96) at −1.45 eV. Within 1.5 eV of the Fermi level it is lowest (0.31) at +1.40 eV."]}, "run_times": {"this_property": ["Our DFT code, r²SCAN single point with density of states (18 atoms, 225 k-points, 1,296-point k-mesh for the density of states): 21 s on 16 vCPUs (AMD EPYC)."]}}